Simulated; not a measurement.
{"film": "amorphous In–Zn oxide (In:Zn = 1:5)", "defect": "one H in an oxygen vacancy", "series": "Single H atoms in oxygen vacancies in amorphous In–Zn oxide (In:Zn = 1:5), from site to site", "method": "Plane-wave PAW DFT in our DFT code, at the one k-point (¼, ¼, ¼) and at the film's own fixed lattice. r²SCAN found the structures, with the middle of a smooth cutoff at 330 eV in the searches and then at 540 eV. HSE06, DD-PBE0 and HISS are single points at those structures, at 510 eV. DD-PBE0 has 1/ε∞ = 0.253 of exact exchange, by the film's calculated ε∞, and HISS is a double range-separated hybrid. An even number of electrons was relaxed without spin, and then tested for a lower magnetic state in r²SCAN, but in the hybrids only at saddles with a narrow gap. \"HSE06, relaxed\" is no single point, but has each structure converged again in HSE06. At each charge DFT relaxed starting structures about the site, and for a full shell that stayed there a learned potential proposed more. The lowest form at the site was taken, which needn't be the lowest in the cell. Where hops were searched, it then settled, step by step, into any lower minimum that it reaches with its electrons kept, either over less than 0.2 eV or, if that minimum is no hop away, by a way no higher than its lowest hop. Values are for the settled form unless they say otherwise. Only forms with the H on metal were searched, and a hydroxyl beside trapped electrons may lie lower. Further electrons count as the defect's if a metal within 4.2 Å of the H has a good share of them, so their trap may be a new bond beside it. Some starts at −1 moved metals or an O by 1 to 3 Å to make room for one, and how fast such a form arises is unknown. The learned potential followed up only the first round of those starts, and only where that gave a new or lower form. A hop moves an O or H by over 1.5 Å to another site, or changes what an H is bonded to. It keeps any trapped electrons at every minimum and saddle on its way, and in r²SCAN has a barrier back of at least 0.15 eV. Its barrier is r²SCAN's highest saddle over the start, with no zero-point energy or correction for images. Where it has several, those within 0.1 eV of that one were tested too, and some lower ones, as where its prefactor is large. Its rate adds the waiting time over any of them that lengthens the wait by a quarter or more in some method. An untested one may still be the slowest. A rate is along that one way, and counts no time in any minimum but the start. A hop's end may fall further. A single hop may be undone, so these aren't the activation energies of diffusion. Climbing-image nudged elastic bands (NEBs) ran towards the likeliest neighbouring minima. A saddle was sought at each hump, and any that converged was relaxed down both sides, until saddles, or NEBs with no hump, joined the two ends, or a few rounds had run. The lowest hops found are given, with each sort of end in turn. Rates are from harmonic transition-state theory with quantum modes and no thermal expansion, times Skodje and Truhlar's tunnelling factor for a parabolic barrier. A prefactor is one saddle's rate divided by exp(−barrier/kT), so it includes the zero-point energy, which the barrier leaves out. Every method's rate has r²SCAN's prefactor, in which any other mode within 15 cm⁻¹ of zero counts as 15. The modes are the whole cell's, at the lower cutoff. Structures and charges are r²SCAN's. In, Ga and Zn count as bonded to O within 2.65, 2.35 and 2.5 Å, and to H within 2.45, 2.2 and 2.25. A bond to O is broken or made if it passes that by 0.15 Å on both sides. Coordinates are in Å from the O, the vacant site, the H or the middle of two H.", "film's_making": "The film is modelled by 6 cubic, periodic and stoichiometric cells of 150 atoms, with no surface and no hydrogen of their own. A learned potential cooled each from a melt, at 30 K/ps from 1,900 to 700 K, at no pressure. Most compositions were cooled more slowly, but those like this one then tend to crystallise. 2 more of this film's cells were dropped for beginning to crystallise. r²SCAN relaxed the cells to zero pressure, though a cube keeps a shear stress of about 1 GPa, and aged them: it put a vacancy (neutral, and +2) or a proton at each O, or a hydride beside each metal atom, relaxed, undid that and relaxed again, and kept any form that was over 0.04 eV lower with no O–O or metal–metal bond. A wider search can still find lower ones. A sputtered or ALD film isn't made so, and its structure may differ.", "known_errors": "At 34 sites r²SCAN's search was repeated with twice the effort and another seed. Of their 50 lowest barriers, 37 stayed within 0.05 eV. The rest moved by a median of 24%, and three several-fold, mostly as the defect began in another form. At the full cutoff and with opposite finite differences, 12 hops' r²SCAN prefactors moved by 0.08 of a decade (root mean square; 20%), but the harmonic approximation itself wasn't tested. Converged again in cells eight times as large, in r²SCAN at the lower cutoff, 61 barriers moved by 0.10 eV (root mean square; 12% of their mean), and most where the defect rearranges the film widely. Nine more had saddles whose filled level lay over r²SCAN's conduction edge or within 0.3 eV of it, and at least four of those ionised. Even with their electrons kept at the defect, the nine fell by 25% on average (17% in HSE06 at those structures), and two by over 75%. At the same structures, 31 r²SCAN barriers differed in VASP by 0.05 eV (root mean square; 6%). Against the RPA at the same structures, 36 barriers of defects with H were on average 12% lower in r²SCAN, and 7 to 8% in HSE06 and DD-PBE0, while HISS's scattered by 12%. For 24 of bare vacancies, the root mean square difference was 5% in HSE06 and DD-PBE0, 10% in r²SCAN and 14% in HISS.", "lab_check": "We found no measured barrier or rate that is known to be this defect's, so these values are unchecked. Models of films' anneals and transistors' drift that were built on like calculations have missed their tests against measurements.", "cell": {"atoms": "In12 Zn60 O78", "side_Å": 12.18, "film's_density_g/cm³": 5.92}, "site": "cell 5, site 147 (In2Zn2), an O that was chosen at random, apart from its cell's others", "charges": [{"charge": "+1", "start": {"vacant_O_site_in_the_perfect_film": {"its_metals_(and_how_many_O_each_has)": "Zn at 2.00 Å (4 O), Zn at 2.11 Å (4 O), In at 2.15 Å (6 O), In at 2.21 Å (5 O)", "Bader_charge_e": -1.29, "electron's_potential_energy_over_the_mean_at_O_eV": 0.19}, "hydrogen_is": "H on metal", "hydrogen": [{"nearest_O_Å": 2.587, "its_metals": "Zn at 1.68 Å (3 O), In at 2.21 Å (5 O)", "Bader_charge_e": -0.49}]}, "search": "36 relaxations at neighbouring places, 23 NEBs and 26 saddles", "ionising": "It can give electrons to the conduction band, as it becomes a hydroxyl. In r²SCAN the lowest such way found has its top 1.13 eV over the start. That is only an upper bound, and has no rate, since the band lies well over its true edge at this k-point.", "hops": [{"hop": "H moves among the metals", "saddles_on_the_way": 1, "H_moves_Å": [2.89], "film's_change": {"furthest_move": "Zn by 0.82 Å", "move_over_0.5_Å": "1 Zn", "bonds_made": "1 Zn–O"}, "saddle": {"its_unstable_mode_moves_most": "H", "hydrogen": [{"nearest_O_Å": 2.231, "its_metals": "In at 1.76 Å (4 O)", "Bader_charge_e": -0.37}], "atoms_within_3.5_Å_of_the_moving_H_xyz": "H 0.00 0.00 0.00; In 0.34 -1.71 -0.25; O 0.12 2.16 -0.56; O -1.17 -1.72 1.44; Zn 1.73 1.05 1.65; O 1.79 -0.94 -1.68; In 1.61 1.26 -1.70; Zn -0.43 2.54 1.28; Zn -0.96 -0.30 2.77; O 0.01 1.38 2.67; O 2.85 1.08 0.02; Zn -1.82 2.42 -1.05; In -3.07 -1.19 0.89; O 2.02 -0.65 2.70", "imaginary_wavenumber_cm⁻¹": 301}, "end": {"hydrogen_is": "H on metal", "hydrogen": [{"nearest_O_Å": 2.475, "its_metals": "Zn at 1.75 Å (4 O), In at 1.81 Å (4 O)", "Bader_charge_e": -0.41}]}, "end_over_the_start_eV": {"r²SCAN": 0.76, "HSE06": 0.77, "DD-PBE0": 0.78, "HISS": 0.85, "HSE06, relaxed": 0.77}, "barrier_eV": {"r²SCAN": 0.93, "HSE06": 0.93, "DD-PBE0": 0.94, "HISS": 1.03, "HSE06, relaxed": 0.94}, "barrier's_range_across_methods": {"eV": 0.1, "percent_of_their_mean": 10}, "zero-point_change_eV": -0.03, "rates": {"100 °C": {"prefactor_THz": 25.0, "log10_of_the_rate_per_second": {"r²SCAN": 0.8, "HSE06": 0.8, "DD-PBE0": 0.8, "HISS": -0.5, "HSE06, relaxed": 0.7}, "range_in_decades": 1.3, "H's_rate_over_D's": 1.2}, "250 °C": {"prefactor_THz": 25.0, "log10_of_the_rate_per_second": {"r²SCAN": 4.4, "HSE06": 4.4, "DD-PBE0": 4.4, "HISS": 3.5, "HSE06, relaxed": 4.3}, "range_in_decades": 0.9, "H's_rate_over_D's": 1.3}, "400 °C": {"prefactor_THz": 25.0, "log10_of_the_rate_per_second": {"r²SCAN": 6.4, "HSE06": 6.4, "DD-PBE0": 6.4, "HISS": 5.7, "HSE06, relaxed": 6.4}, "range_in_decades": 0.7, "H's_rate_over_D's": 1.3}}}, {"hop": "H moves among the metals", "saddles_on_the_way": 2, "H_moves_Å": [3.79], "film's_change": {"furthest_move": "Zn by 0.99 Å", "move_over_0.5_Å": "2 Zn and 1 O", "bonds_made": "2 Zn–O"}, "saddle": {"its_unstable_mode_moves_most": "H", "hydrogen": [{"nearest_O_Å": 2.237, "its_metals": "In at 1.73 Å (4 O), In at 2.24 Å (4 O)", "Bader_charge_e": -0.36}], "atoms_within_3.5_Å_of_the_moving_H_xyz": "H 0.00 0.00 0.00; In -1.56 0.73 0.17; In 2.02 0.05 -0.97; O 1.78 1.12 0.76; O -2.10 -0.87 -1.27; In -0.56 -2.18 -1.85; O 1.18 -1.21 -2.38; Zn 0.69 1.88 2.20; O 0.10 -3.10 -0.06; O -1.25 2.04 2.13; O 2.95 -1.36 0.29; Zn -2.80 -1.91 0.32; Zn 2.69 -0.40 2.04; O -3.16 -0.12 1.35; O 1.16 -1.72 2.78; Zn -0.22 -2.83 2.02", "imaginary_wavenumber_cm⁻¹": 78}, "end": {"hydrogen_is": "H on metal", "hydrogen": [{"nearest_O_Å": 2.606, "its_metals": "In at 1.85 Å (5 O), Zn at 2.01 Å (4 O)", "Bader_charge_e": -0.44}]}, "end_over_the_start_eV": {"r²SCAN": 0.68, "HSE06": 0.71, "DD-PBE0": 0.71, "HISS": 0.81, "HSE06, relaxed": 0.71}, "barrier_eV": {"r²SCAN": 0.99, "HSE06": 0.99, "DD-PBE0": 0.99, "HISS": 1.02, "HSE06, relaxed": 0.99}, "barrier's_range_across_methods": {"eV": 0.03, "percent_of_their_mean": 3}, "zero-point_change_eV": 0.0, "other_saddles_that_slow_it": [{"over_r²SCAN's_highest_eV": {"r²SCAN": -0.1, "HSE06": -0.06, "DD-PBE0": -0.06, "HISS": 0.02}, "imaginary_wavenumber_cm⁻¹": 25, "zero-point_change_eV": -0.02, "prefactor_THz": {"100 °C": 6.3, "250 °C": 6.0, "400 °C": 5.9}}], "rates": {"100 °C": {"prefactor_THz": 13.0, "log10_of_the_rate_per_second": {"r²SCAN": -0.3, "HSE06": -0.3, "DD-PBE0": -0.3, "HISS": -1.3, "HSE06, relaxed": -0.4}, "range_in_decades": 1.0, "H's_rate_over_D's": 1.0}, "250 °C": {"prefactor_THz": 16.0, "log10_of_the_rate_per_second": {"r²SCAN": 3.6, "HSE06": 3.5, "DD-PBE0": 3.5, "HISS": 2.7, "HSE06, relaxed": 3.4}, "range_in_decades": 0.8, "H's_rate_over_D's": 1.0}, "400 °C": {"prefactor_THz": 17.0, "log10_of_the_rate_per_second": {"r²SCAN": 5.6, "HSE06": 5.5, "DD-PBE0": 5.5, "HISS": 4.9, "HSE06, relaxed": 5.5}, "range_in_decades": 0.7, "H's_rate_over_D's": 1.0}}, "notes": ["Its rates, and H's over D's (in r²SCAN), count the other saddle given too, while the barrier and the prefactor beside them are those of r²SCAN's highest alone. A height over it is from single points at both saddles, as the search left them, with spin tested only at a narrow gap. Relaxed HSE06 takes HSE06's."]}, {"hop": "from H on metal to a hydroxyl", "saddles_on_the_way": 1, "H_moves_Å": [2.35], "film's_change": {"furthest_move": "In by 1.16 Å", "move_over_0.5_Å": "1 In, 6 Zn and 1 O", "bonds_broken": "2 In–O and 6 Zn–O", "bonds_made": "7 Zn–O"}, "saddle": {"its_unstable_mode_moves_most": "H", "hydrogen": [{"nearest_O_Å": 1.445, "next_O_Å": 2.72, "between_those_O_Å": 3.09, "nearest_O's_metals": "Zn at 2.00 Å (4 O), Zn at 2.04 Å (4 O), Zn at 2.08 Å (5 O), Zn at 2.26 Å (5 O)", "its_metals": "In at 2.06 Å (3 O), Zn at 2.12 Å (4 O)", "Bader_charge_e": 0.03}], "atoms_within_3.5_Å_of_the_moving_H_xyz": "H 0.00 0.00 0.00; O 0.54 -0.09 -1.34; In -1.17 0.00 1.69; Zn -1.29 0.80 -1.48; Zn 0.26 -2.07 -1.51; O 0.86 -2.53 0.53; In 1.68 -1.16 1.92; O -0.96 2.57 -0.70; Zn 2.61 -0.24 -1.39; O 2.94 -0.19 0.64; O -1.73 -2.32 -1.39; O 0.28 -0.42 3.21; O -3.13 0.49 -0.83; O -2.23 -1.96 1.54; Zn -0.67 3.10 1.12; O 1.21 2.67 1.68; Zn -3.10 -1.37 -0.23", "imaginary_wavenumber_cm⁻¹": 1267}, "end": {"hydrogen_is": "a hydroxyl", "hydrogen": [{"nearest_O_Å": 0.969, "next_O_Å": 2.29, "between_those_O_Å": 3.15, "nearest_O's_metals": "Zn at 2.02 Å (4 O), Zn at 2.04 Å (5 O), Zn at 2.09 Å (5 O)", "Bader_charge_e": 0.56}], "trapped_electrons": {"of_the_highest_filled_level": "In with 3 O has 26% (and gains 0.89 e)"}}, "end_over_the_start_eV": {"r²SCAN": 0.28, "HSE06": 0.25, "DD-PBE0": 0.27, "HISS": 0.51, "HSE06, relaxed": 0.25}, "barrier_eV": {"r²SCAN": 1.32, "HSE06": 1.37, "DD-PBE0": 1.39, "HISS": 1.69, "HSE06, relaxed": 1.38}, "barrier's_range_across_methods": {"eV": 0.37, "percent_of_their_mean": 26}, "zero-point_change_eV": -0.1, "rates": {"100 °C": {"prefactor_THz": 4900.0, "log10_of_the_rate_per_second": {"r²SCAN": -2.2, "HSE06": -2.8, "DD-PBE0": -3.1, "HISS": -7.1, "HSE06, relaxed": -2.9}, "range_in_decades": 5.0, "H's_rate_over_D's": 3.5}, "250 °C": {"prefactor_THz": 1500.0, "log10_of_the_rate_per_second": {"r²SCAN": 2.4, "HSE06": 2.0, "DD-PBE0": 1.8, "HISS": -1.1, "HSE06, relaxed": 1.9}, "range_in_decades": 3.5, "H's_rate_over_D's": 2.0}, "400 °C": {"prefactor_THz": 1000.0, "log10_of_the_rate_per_second": {"r²SCAN": 5.1, "HSE06": 4.7, "DD-PBE0": 4.6, "HISS": 2.3, "HSE06, relaxed": 4.7}, "range_in_decades": 2.7, "H's_rate_over_D's": 1.7}}, "notes": ["Its prefactor is unusually large, as the modes are much softer at the saddle. The harmonic rate may be too high."]}]}], "note_on_the_runs": "A run of rough relaxations has up to four, with the time of all and the steps of the longest.", "run_times": ["rough r²SCAN relaxations of a search, in our DFT code, 9 runs (150 atoms): 165 to 388 s each on 8 vCPUs (AMD EPYC).", "rough r²SCAN bands, with their saddles and descents, in our DFT code, 23 runs (150 atoms): 238 to 1,700 s each on 8 vCPUs (AMD EPYC).", "r²SCAN saddle search and single point, in our DFT code, 4 runs (150 atoms): 154 to 222 s each on 8 vCPUs (AMD EPYC).", "single points in HSE06, DD-PBE0, HISS, with the search for lower states, in our DFT code, 4 runs (150 atoms): 455 to 1,769 s each on 16 vCPUs (AMD EPYC, Intel Xeon).", "HSE06 saddle search and single point, in our DFT code, 2 runs (150 atoms): 338 to 605 s each on 16 vCPUs (AMD EPYC).", "r²SCAN relaxation and single point, in our DFT code, 3 runs (150 atoms): 147 to 173 s each on 8 vCPUs (AMD EPYC).", "HSE06 relaxation and single point, in our DFT code, 3 runs (150 atoms): 292 to 367 s each on 16 vCPUs (AMD EPYC, Intel Xeon).", "the whole cell's rough r²SCAN force constants, by finite differences, in our DFT code, 4 runs (150 atoms): 123 to 135 s each on one H200.", "single points in HSE06, DD-PBE0, HISS, with the search for lower states, in our DFT code, 2 runs (150 atoms): 32 to 48 s each on one H200.", "HSE06 saddle search and single point, in our DFT code (150 atoms): 29 s on one H200.", "the whole cell's rough r²SCAN force constants, by finite differences, in our DFT code (150 atoms): 142 s on one H100.", "single points in r²SCAN, HSE06, DD-PBE0, HISS, with the search for lower states, in our DFT code, 2 runs (150 atoms): 36 to 63 s each on one H100."]}